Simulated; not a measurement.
{"formula": "La10Si17", "space_group": "Imm2", "property": "Bader charges", "method": {"name": "r²SCAN, with Bader's analysis of the density", "program": "our DFT code", "known_error": "In our tests on over 100 crystals, our DFT code's and VASP's mean charges of an element differed by 0.01 e in the median, and by about 0.3 e at most, in perchlorates, where our DFT code's match a calculation with all the electrons."}, "notes": ["Sites are numbered by element in the order of the structure's list, and are given only where an element's atoms differ by 0.05 e or more.", "A Bader charge is not an oxidation state: in a salt it's usually smaller, and in an alloy it also counts how the atoms share the space.", "Our own script averages the atoms' charges, and gives any maximum of the density on a bond between two like atoms of a non-metal or metalloid to those atoms.", "Electrons between the atoms, as in an electride, count as an atom's unless the density has a maximum there."], "structure": {"cell": {"a": 8.805, "b": 20.317, "c": 7.038}, "sites": [["La", "4c", 0.2474, 0, 0], ["La", "8e", 0.2488, 0.4004, 0.0012], ["La", "8e", 0.2492, 0.2997, 0.5007], ["Si", "2a", 0, 0, 0.3247], ["Si", "2a", 0, 0, 0.6684], ["Si", "2b", 0, 0.5, 0.1563], ["Si", "4d", 0, 0.1012, 0.8403], ["Si", "4d", 0, 0.1076, 0.1767], ["Si", "4d", 0, 0.198, 0.653], ["Si", "4d", 0, 0.297, 0.1767], ["Si", "4d", 0, 0.2996, 0.8338], ["Si", "4d", 0, 0.3999, 0.3353], ["Si", "4d", 0, 0.4041, 0.6724]], "relaxed_in": "r²SCAN", "starting_structure": "a guess, made by putting other elements into another crystal's structure, and relaxing or resizing it with learned potentials"}, "values": {"mean_charges_e": {"La": 1.4, "Si": -0.82}, "charges_of_unlike_sites_e": {"Si1": -0.88, "Si2": -0.79, "Si3": -0.81, "Si4": -0.8, "Si5": -0.77, "Si6": -0.78, "Si7": -0.81, "Si8": -0.91, "Si9": -0.85, "Si10": -0.81}, "mean_basin_volumes_Å3": {"La": 23.2, "Si": 23.4}}, "ground_state": {"method": "r²SCAN", "program": "our DFT code", "energy_above_hull_meV_per_atom": 2, "magnetic_order": "none"}, "run_times": {"this_property": ["Our DFT code, r²SCAN single point with Bader charges (27 atoms, 144 k-points): 22 s on 16 vCPUs (AMD EPYC)."]}}